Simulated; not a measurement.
{"series": "Wet etching of Si(SiH₃)(OH)₂–SiH₃ by HO₂⁻, as an oxidant", "what_changes": "the number of explicit waters", "about": "These values are gathered from the members' own records, and the series may have further members that aren't given here. A pair of members is compared in the methods that have both. The methods disagree on it if two put it in opposite orders, each by more than any stated margin, and it's otherwise too close to tell if one is within that margin. Signs are counted likewise. A percentage is null where the mean size is within the margin. Agreement between methods doesn't show that they're right.", "quantities": [{"quantity": "the free-energy barrier at 25 °C, in kJ/mol, as the largest rise from the separate reactants, their complex or an intermediate", "methods_and_checks": ["Each cluster is a free molecule, whose name gives the bond that breaks after a dash, or as atoms 1 and 2 of its SMILES, and one step's rate isn't a film's etch rate. The functionals' values are def2-TZVPD single points by PySCF 2.15.1, in SMD water unless another continuum is named, on B3LYP-D4's structures, which a learned potential proposed, and with B3LYP-D4's vibrations. Any CCSD(T) is Psi4 1.11's DLPNO, with MP2's correction to the basis limit and ωB97M-V's solvation. The separate reactants are the cluster alone, and the etchant with its waters, each at 1 mol/L but for water, which is pure. Every method's barrier is along the path whose top is the lowest found by ωB97M-V, though it may start from a minimum beside that path, and every method's highest free energy is on that same path, which needn't be the lowest by the other methods. These calculations missed their check against measurements. ωB97M-V's barriers are 13 kJ/mol (17%) off on average for molecules in water, and order 49 of 53 clearly different pairs rightly, but its differences are about as far off as the measured ones are large. Against films' etch rates it's 27 kJ/mol (30%) off for Si, Ge and their compounds, and 44 (54%) too low for metals' oxides. It orders only 24 of 35 clear pairs of films rightly, and wrongly makes nitride faster than silica in dilute HF, and Ge slower than Si in H₂O₂.", {"for": ["no further water molecules", "1 further water molecule"], "about": "The continuum alone hydrates a small ion too weakly, so with few waters the separate reactants lie too high, by tens of kJ/mol where there are none, and the levels above them are too low. The barrier can still be much higher, with so little water to carry a proton or hydrate the group that leaves."}, "In our oxidations by peroxides, ωB97M-V is on average 14 kJ/mol (about 12% of the barrier) above CCSD(T) at 100 highest saddles whose O–O is over 1.7 Å, by up to 49, but on average level with it at 292 shorter ones. So a barrier with a long O–O is probably too high, and its choice between two mechanisms with unlike O–O lengths is unreliable.", "The products' complex is the lowest oxidised form that was found, which may lie further steps beyond the last saddle."], "members": [{"member": "no further water molecules", "note": "Oxidation in several steps.", "ωB97M-V": 24.9, "PBE0-D3(BJ)": 34.2, "r²SCAN-D4": 31.3, "LC-ωPBE-D3(BJ)": 30.4, "CCSD(T)": 30.3, "ωB97M-V in C-PCM": 23.6}, {"member": "1 further water molecule", "note": "Oxidation in several steps. Its record lists a doubt.", "ωB97M-V": 22.6, "LC-ωPBE-D3(BJ)": 38.7, "CCSD(T)": 29.4, "ωB97M-V in C-PCM": 20.1}, {"member": "2 further water molecules", "note": "Oxidation in several steps.", "ωB97M-V": 17.9, "PBE0-D3(BJ)": 29.2, "r²SCAN-D4": 26.5, "LC-ωPBE-D3(BJ)": 36.7, "CCSD(T)": 21.8, "ωB97M-V in C-PCM": 22.9}, {"member": "3 further water molecules", "note": "Oxidation in several steps.", "ωB97M-V": 27.2, "PBE0-D3(BJ)": 39.5, "r²SCAN-D4": 34.3, "LC-ωPBE-D3(BJ)": 47.4, "CCSD(T)": 32.6, "ωB97M-V in C-PCM": 30.4}, {"member": "4 further water molecules", "note": "Oxidation in several steps.", "ωB97M-V": 31.4, "PBE0-D3(BJ)": 42.0, "r²SCAN-D4": 34.9, "LC-ωPBE-D3(BJ)": 59.3, "ωB97M-V in C-PCM": 28.6}, {"member": "6 further water molecules", "note": "Oxidation in several steps.", "ωB97M-V": 33.4, "PBE0-D3(BJ)": 43.5, "r²SCAN-D4": 36.4, "LC-ωPBE-D3(BJ)": 61.9, "ωB97M-V in C-PCM": 37.6}]}, {"quantity": "the path's highest free energy above the separate reactants at 25 °C, in kJ/mol", "methods_and_checks": ["Each cluster is a free molecule, whose name gives the bond that breaks after a dash, or as atoms 1 and 2 of its SMILES, and one step's rate isn't a film's etch rate. The functionals' values are def2-TZVPD single points by PySCF 2.15.1, in SMD water unless another continuum is named, on B3LYP-D4's structures, which a learned potential proposed, and with B3LYP-D4's vibrations. Any CCSD(T) is Psi4 1.11's DLPNO, with MP2's correction to the basis limit and ωB97M-V's solvation. The separate reactants are the cluster alone, and the etchant with its waters, each at 1 mol/L but for water, which is pure. Every method's barrier is along the path whose top is the lowest found by ωB97M-V, though it may start from a minimum beside that path, and every method's highest free energy is on that same path, which needn't be the lowest by the other methods. These calculations missed their check against measurements. ωB97M-V's barriers are 13 kJ/mol (17%) off on average for molecules in water, and order 49 of 53 clearly different pairs rightly, but its differences are about as far off as the measured ones are large. Against films' etch rates it's 27 kJ/mol (30%) off for Si, Ge and their compounds, and 44 (54%) too low for metals' oxides. It orders only 24 of 35 clear pairs of films rightly, and wrongly makes nitride faster than silica in dilute HF, and Ge slower than Si in H₂O₂.", {"for": ["no further water molecules", "1 further water molecule"], "about": "The continuum alone hydrates a small ion too weakly, so with few waters the separate reactants lie too high, by tens of kJ/mol where there are none, and the levels above them are too low. The barrier can still be much higher, with so little water to carry a proton or hydrate the group that leaves."}, "In our oxidations by peroxides, ωB97M-V is on average 14 kJ/mol (about 12% of the barrier) above CCSD(T) at 100 highest saddles whose O–O is over 1.7 Å, by up to 49, but on average level with it at 292 shorter ones. So a barrier with a long O–O is probably too high, and its choice between two mechanisms with unlike O–O lengths is unreliable.", "The products' complex is the lowest oxidised form that was found, which may lie further steps beyond the last saddle."], "members": [{"member": "no further water molecules", "ωB97M-V": -2.2, "PBE0-D3(BJ)": -0.2, "r²SCAN-D4": -9.6, "LC-ωPBE-D3(BJ)": 5.8, "CCSD(T)": 2.0, "ωB97M-V in C-PCM": -26.1}, {"member": "1 further water molecule", "ωB97M-V": 12.1, "LC-ωPBE-D3(BJ)": 32.0, "CCSD(T)": 15.8, "ωB97M-V in C-PCM": -1.6}, {"member": "2 further water molecules", "ωB97M-V": 14.4, "PBE0-D3(BJ)": 20.6, "r²SCAN-D4": 12.3, "LC-ωPBE-D3(BJ)": 36.7, "CCSD(T)": 18.1, "ωB97M-V in C-PCM": 8.7}, {"member": "3 further water molecules", "ωB97M-V": 25.7, "PBE0-D3(BJ)": 32.4, "r²SCAN-D4": 23.3, "LC-ωPBE-D3(BJ)": 47.4, "CCSD(T)": 31.7, "ωB97M-V in C-PCM": 22.1}, {"member": "4 further water molecules", "ωB97M-V": 31.4, "PBE0-D3(BJ)": 34.6, "r²SCAN-D4": 27.4, "LC-ωPBE-D3(BJ)": 59.3, "ωB97M-V in C-PCM": 21.7}, {"member": "6 further water molecules", "ωB97M-V": 29.1, "PBE0-D3(BJ)": 29.0, "r²SCAN-D4": 22.8, "LC-ωPBE-D3(BJ)": 60.3, "ωB97M-V in C-PCM": 19.8}]}]}